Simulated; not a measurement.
{"material": "P6₃/mmc C(0001) on I4₁/a CaMoO₄(001)", "family": "metals on semiconductors and insulators", "design": {"substrate": "CaMoO4", "film": "C P6_3/mmc", "fit": 1}, "method": "One abrupt interface between two stoichiometric slabs in vacuum, at 0 K, with the film strained to the substrate. Indices are on the axes of each space group's standard setting. Each crystal was relaxed beforehand in r²SCAN+rVV10 in VASP. The learned potential PET-MAD ranked its faces and endings, and with D3 chose the arrangement, and but for magnetic metals and some other magnets set the film's thinning and inner displacements and each slab's far face, which DFT holds as they are. r²SCAN+rVV10 in our DFT code (PAW, 480 eV, dipole correction) relaxed up to 6 Å on each side of the interface, and the same atoms of each slab alone, for up to three pairs of endings. The values are those of the pair with the highest work of separation less the cost of its two cuts, which is the potential's less what the bare slabs gain in DFT. Band edges are those of the unstrained bulk crystals in HSE06, plus any spin–orbit shift from r²SCAN in VASP, lined up by the atoms' potentials in each slab's middle, and followed to the interface along any field there.", "check_against_measurements": {"summary": "The barriers were compared with published measurements on 249 pairs, whatever face was measured and with a pair's two barriers related by its measured gap, and were 0.45 eV off for electrons and 0.53 for holes (root mean square), with the largest misses on wide gaps. Their differences between two substrates under one metal beat predicting none, though for electrons only narrowly without the gaps of over 5 eV, but those between two metals on one substrate didn't: they were 0.44 eV off against 0.38, though 70% of those measured at 0.2 eV or more had the right sign. The works were compared with those of 62 pairs, mostly from liquid drops on ceramics or glass and then raised by 28% (the median by which the solid metals' calculated surface energies exceed their liquids' measured surface tensions), and were 0.76 J/m² too high on average, most of all on nitrides, SiC and diamond, and their differences were worse than predicting none (1.04 against 0.54 J/m²). The dipole is unchecked. Where two metals' barriers were calculated to differ by 0.65 eV or more, the measured difference was typically a third of that, so a ranking of metals is the calculation's, and may not hold in real contacts. The 25 electron barriers that were calculated at 0.6 eV or less, with 1.5 eV or more for holes, were 0.5 eV too low on average. About a fifth of the library was added after this comparison: most of its magnets, ordered alloys and semimetals, every crystal of over 24 atoms, and those with Pr, Nd or a noble gas. Eleven electron barriers with those metals, seven of them Cr's, were then 0.77 eV off, or 0.43 without Cr on BN, which was 2.2 eV too low. Three more were stopped unfinished.", "properties": {"electron barrier": {"bar": "missed, with an error in a change of substrate of 0.63 eV, against a bar of 0.40 and 1.31 for predicting no change", "least_change_taken_as_resolved": "0.65 eV"}, "hole barrier": {"bar": "missed, with an error in a change of substrate of 0.80 eV, against a bar of 0.40 and 1.71 for predicting no change", "least_change_taken_as_resolved": "0.8 eV"}}, "failed": {"a barrier's change between two metals on one substrate": "an error of 0.44 eV, against a bar of 0.40 and 0.38 for predicting no change", "work of separation": "an error in a change of 1.04 J/m², against a bar of 0.45 and 0.54 for predicting no change"}}, "known_limit": "Against measurements of liquid metals on crystals with a gap, this method's works of separation did worse than predicting no change. They are those of ideal, clean faces, and can be many times the measured ones, above all on diamond, SiC and nitrides. Our DFT code often warns that a k-mesh, which is shifted off Γ, lacks the crystal's symmetry. For 107 bulk crystals with that warning, the HSE06 gaps were within 0.1 eV of VASP's. Its effect on the slabs is untested.", "warnings": ["Nothing tests how far the two crystals would react in time, or whether this interface could be grown. Other faces, endings or oxygen contents can give very different values."], "caution": "Some of these results are doubtful; see the notes after them.", "substrate": {"formula": "CaMoO4", "space_group": "I4_1/a", "lattice_lengths_A": [5.209, 5.209, 11.305], "face": "(001)", "cells_in_the_ending": 1, "outer_planes_before_relaxing": "O₂, CaMo at 1.0 Å, O₂ at 1.9 Å, O₂ at 2.8 Å", "on_the_relaxed_bare_face": "each element's outermost atom lies at a depth of 0.0 Å for O, 1.0 Å for Mo and 1.0 Å for Ca", "hse06_gap_eV": 4.82, "r2scan_rvv10_gap_without_spin_orbit_coupling_eV": 3.75, "spin_orbit_coupling_included": true, "bare_ionisation_energy_eV": 8.49, "bare_electron_affinity_eV": 3.67}, "film": {"formula": "C", "space_group": "P6_3/mmc", "lattice_lengths_A": [2.456, 2.456, 6.64], "face": "(0001)", "cells_in_the_ending": 1, "outer_planes_before_relaxing": "C₂, C₂ at 3.3 Å", "note": "The lattice lengths are the unstrained crystal's, and the bare levels the strained film's.", "bare_work_function_eV": 4.45}, "fit": "15 cells of C(0001) on 3 of CaMoO₄(001), with [11-20] along [110], in 81.4 Å² and 246 atoms; the film is strained by +3.9% and +0.0% in the plane and +0.4% along its normal", "values": {"electron_barrier_eV": 0.93, "hole_barrier_eV": 3.89, "work_of_separation_J_per_m2": 0.27, "shortest_distance_across_A": 2.98, "interface_dipole_eV": -0.14}, "standard_errors": {"electron_barrier_eV": 0.16, "hole_barrier_eV": 0.16, "interface_dipole_eV": 0.16}, "definitions": {"electron_barrier_eV": "The substrate's conduction edge less the Fermi level.", "hole_barrier_eV": "The Fermi level less the substrate's valence edge.", "work_of_separation_J_per_m2": "The energy to part the interface into two relaxed slabs, with the film still strained.", "shortest_distance_across_A": "The shortest distance between an atom of the substrate and one of the film.", "interface_dipole_eV": "How far joining raises the film's levels against the substrate's, from where a common vacuum level puts them.", "standard_errors": "Rough allowances for tied endings, a field in a slab, charge in r²SCAN's bands or a semimetal's gap on the k-mesh. They aren't statistical, and leave out the method's own error."}, "search": ["the learned potential PET-MAD, with D3's dispersion, relaxed 32 placings, and has a work of separation of 0.23 J/m² for this one", "CaMoO₄ ends, before relaxing and in one cell of its face, in O₂, CaMo at 1.0 Å, O₂ at 1.9 Å, O₂ at 2.8 Å", "C ends, before relaxing and in one cell of its face, in C₂, C₂ at 3.3 Å"], "other_endings": [], "bonding": "shortest distance across 2.98 Å (C–O, the film's atom first); contacts within 1.17 times their covalent radii and 0.7 Å of both atoms' shortest: none", "structure": {"cell_A": [[5.209, 5.209, 0.0], [-10.418, 5.209, 0.0], [0.0, 0.0, 46.08]], "symbols": "O O Ca Mo O O O O Ca Mo O O O O Ca Mo O O O O Ca Mo O O O O Ca Mo O O O O Ca Mo O O O O Ca Mo O O O O Ca Mo O O O O Ca Mo O O O O Ca Mo O O O O Ca Mo O O O O Ca Mo O O O O Ca Mo O O O O Ca Mo O O O O Ca Mo O O O O Ca Mo O O O O Ca Mo O O O O Ca Mo O O O O Ca Mo O O O O Ca Mo O O O O Ca Mo O O C C C C C C C C C C C C C C C C C C C C C C C C C C C C C C C C C C C C C C C C C C C C C C C C C C C C C C C C C C C C C C C C C C C C C C C C C C C C C C C C C C C C C C C C C C C C C C C C C C C C C C C C C C C C C C C C C C C C C C C C", "substrate_atoms": 126, "positions_from_the_learned_potential_A": [[-4.33, 9.27, 6.79], [-0.88, 6.37, 6.79], [-2.61, 7.81, 7.82], [-5.21, 5.21, 7.77], [-6.5, 4.32, 8.67], [-3.93, 6.1, 8.67], [-3.95, 8.66, 9.61], [-1.25, 6.97, 9.6], [-2.61, 5.21, 10.54], [-5.21, 7.81, 10.55], [-6.01, 3.85, 11.52], [-4.41, 6.57, 11.52], [-1.81, 6.55, 12.43], [-3.4, 9.08, 12.43], [-5.21, 5.21, 13.4], [-2.6, 7.81, 13.4], [-3.87, 7.01, 14.36], [-6.55, 3.4, 14.36], [-1.34, 6.01, 15.25], [-3.87, 9.62, 15.25], [-5.21, 7.81, 16.22], [-2.6, 5.21, 16.22], [-3.4, 6.47, 17.19], [-7.01, 3.95, 17.19], [-4.41, 9.16, 18.08], [-0.8, 6.47, 18.08], [-2.6, 7.81, 19.05], [-5.21, 5.21, 19.05], [-6.47, 4.41, 20.02], [-3.95, 6.01, 20.02], [-3.96, 8.62, 20.93], [-1.25, 7.01, 20.93], [-2.61, 5.21, 21.89], [-5.21, 7.81, 21.89], [-6.05, 3.85, 22.85], [-4.36, 6.56, 22.85], [-1.72, 6.52, 23.79], [-3.49, 9.11, 23.78], [-5.21, 5.21, 24.61], [-2.6, 7.82, 24.67], [-3.77, 6.96, 25.66], [-6.65, 3.47, 25.66], [0.88, 4.06, 6.79], [-6.09, 6.37, 6.79], [2.6, 2.6, 7.82], [-0.0, 0.0, 7.77], [3.92, 4.32, 8.67], [-9.14, 6.1, 8.67], [1.26, 3.45, 9.61], [-6.46, 6.97, 9.6], [-7.82, 5.21, 10.54], [-0.0, 2.6, 10.55], [-6.01, 9.06, 11.52], [0.8, 1.36, 11.52], [-7.01, 6.55, 12.43], [1.81, 3.87, 12.43], [0.0, 0.0, 13.4], [2.6, 2.6, 13.4], [1.34, 1.81, 14.36], [-6.55, 8.61, 14.36], [-6.55, 6.01, 15.25], [1.34, 4.41, 15.25], [0.0, 2.6, 16.22], [-7.81, 5.21, 16.22], [-8.61, 6.47, 17.19], [3.4, 3.95, 17.19], [0.8, 3.95, 18.08], [-6.01, 6.47, 18.08], [2.6, 2.6, 19.05], [0.0, 0.0, 19.05], [3.95, 4.41, 20.02], [-9.16, 6.01, 20.02], [1.25, 3.41, 20.94], [-6.46, 7.01, 20.93], [-7.81, 5.21, 21.88], [0.0, 2.6, 21.89], [-6.05, 9.06, 22.84], [0.85, 1.36, 22.85], [-6.93, 6.52, 23.79], [1.72, 3.9, 23.79], [-5.21, 10.42, 24.6], [-7.81, 7.81, 24.68], [1.44, 1.74, 25.67], [-6.65, 8.68, 25.67], [-4.33, 4.06, 6.79], [-0.88, 1.16, 6.79], [-2.61, 2.6, 7.82], [-0.0, 5.21, 7.77], [-1.29, 4.32, 8.67], [1.28, 6.1, 8.67], [-3.95, 3.45, 9.61], [-1.25, 1.76, 9.6], [2.6, 5.21, 10.54], [-0.0, 7.81, 10.55], [-0.8, 3.85, 11.52], [0.8, 6.57, 11.52], [-1.81, 1.34, 12.43], [-3.4, 3.87, 12.43], [0.0, 5.21, 13.4], [-2.6, 2.6, 13.4], [1.34, 7.01, 14.36], [-1.34, 3.4, 14.36], [-1.34, 0.8, 15.25], [-3.87, 4.41, 15.25], [-5.21, 2.6, 16.22], [2.6, 5.21, 16.22], [1.81, 6.47, 17.19], [-1.81, 3.95, 17.19], [-4.41, 3.95, 18.08], [-0.8, 1.26, 18.08], [-2.6, 2.6, 19.05], [0.0, 5.21, 19.05], [-1.26, 4.41, 20.02], [1.26, 6.01, 20.02], [-3.95, 3.41, 20.94], [-1.25, 1.8, 20.93], [2.6, 5.21, 21.88], [0.0, 7.81, 21.89], [-0.84, 3.85, 22.85], [0.85, 6.57, 22.85], [-1.72, 1.31, 23.78], [-3.49, 3.9, 23.79], [-0.0, 5.2, 24.61], [-2.6, 2.6, 24.67], [1.44, 6.95, 25.66], [-1.44, 3.46, 25.66], [2.19, 3.1, 39.29], [1.16, 4.14, 39.29], [2.18, 3.16, 35.74], [0.79, 2.82, 35.74], [2.17, 3.11, 32.22], [1.13, 4.15, 32.23], [2.08, 3.14, 28.71], [0.69, 2.79, 28.71], [1.5, 5.53, 39.29], [0.46, 6.57, 39.29], [1.49, 5.59, 35.74], [0.09, 5.25, 35.74], [1.47, 5.54, 32.22], [0.43, 6.58, 32.22], [1.39, 5.57, 28.71], [-0.0, 5.22, 28.7], [0.46, 1.37, 39.29], [-0.58, 2.4, 39.29], [0.44, 1.43, 35.74], [-0.95, 1.08, 35.74], [0.43, 1.37, 32.22], [-0.61, 2.41, 32.22], [0.34, 1.4, 28.71], [-1.05, 1.06, 28.71], [-0.24, 3.8, 39.29], [-1.28, 4.84, 39.29], [-0.25, 3.86, 35.74], [-1.64, 3.51, 35.74], [-0.26, 3.8, 32.23], [-1.3, 4.84, 32.23], [-0.35, 3.83, 28.71], [-1.74, 3.49, 28.72], [-0.93, 6.23, 39.29], [-1.97, 7.27, 39.29], [-0.94, 6.29, 35.74], [-2.34, 5.94, 35.74], [-0.96, 6.23, 32.23], [-2.0, 7.27, 32.23], [-1.04, 6.26, 28.71], [-2.44, 5.92, 28.71], [3.93, 4.84, 39.29], [2.89, 5.88, 39.29], [3.92, 4.9, 35.74], [2.53, 4.56, 35.74], [3.9, 4.85, 32.23], [2.86, 5.88, 32.23], [3.82, 4.87, 28.71], [2.43, 4.54, 28.7], [-1.97, 2.06, 39.29], [-3.01, 3.1, 39.29], [-1.99, 2.12, 35.74], [-3.38, 1.78, 35.74], [-2.0, 2.07, 32.23], [-3.04, 3.1, 32.23], [-2.09, 2.1, 28.72], [-3.48, 1.76, 28.72], [-2.67, 4.49, 39.29], [-3.71, 5.53, 39.29], [-2.68, 4.55, 35.74], [-4.07, 4.21, 35.74], [-2.7, 4.49, 32.23], [-3.73, 5.53, 32.23], [-2.78, 4.53, 28.7], [-4.17, 4.18, 28.7], [-3.36, 6.92, 39.29], [-4.4, 7.96, 39.29], [-3.38, 6.98, 35.74], [-4.77, 6.64, 35.74], [-3.39, 6.93, 32.23], [-4.43, 7.96, 32.23], [-3.48, 6.96, 28.73], [-4.87, 6.61, 28.71], [-4.4, 2.75, 39.29], [-5.44, 3.79, 39.29], [-4.42, 2.82, 35.74], [-0.6, 7.68, 35.74], [-4.43, 2.76, 32.23], [-5.47, 3.8, 32.23], [-4.52, 2.8, 28.71], [-0.7, 7.66, 28.71], [-5.1, 5.19, 39.29], [-6.14, 6.22, 39.29], [-5.11, 5.25, 35.74], [-6.5, 4.9, 35.74], [-5.13, 5.19, 32.22], [-6.16, 6.23, 32.23], [-5.22, 5.22, 28.7], [-6.61, 4.88, 28.71], [-5.79, 7.62, 39.29], [-6.83, 8.66, 39.29], [-5.81, 7.68, 35.74], [-7.2, 7.33, 35.74], [-5.82, 7.62, 32.23], [-6.86, 8.66, 32.22], [-5.91, 7.65, 28.71], [-7.3, 7.31, 28.71], [-6.83, 3.45, 39.29], [-7.87, 4.49, 39.29], [-6.85, 3.51, 35.74], [-3.03, 8.38, 35.74], [-6.86, 3.45, 32.22], [-7.9, 4.49, 32.23], [-6.95, 3.48, 28.71], [-3.13, 8.35, 28.72], [-7.53, 5.88, 39.29], [-8.57, 6.92, 39.29], [-7.54, 5.94, 35.74], [-8.93, 5.6, 35.74], [-7.55, 5.89, 32.23], [-8.59, 6.93, 32.22], [-7.65, 5.92, 28.71], [-9.04, 5.58, 28.71], [-4.06, 9.35, 39.29], [-10.3, 5.18, 39.29], [-4.07, 9.41, 35.74], [-5.46, 9.07, 35.74], [-4.08, 9.36, 32.23], [-10.33, 5.19, 32.23], [-4.17, 9.39, 28.71], [-5.56, 9.04, 28.71]], "relaxed_positions_A": [[-4.33, 9.27, 6.79], [-0.88, 6.37, 6.79], [-2.61, 7.81, 7.82], [-5.21, 5.21, 7.77], [-6.5, 4.32, 8.67], [-3.93, 6.1, 8.67], [-3.95, 8.66, 9.61], [-1.25, 6.97, 9.6], [-2.61, 5.21, 10.54], [-5.21, 7.81, 10.55], [-6.01, 3.85, 11.52], [-4.41, 6.57, 11.52], [-1.81, 6.55, 12.43], [-3.4, 9.08, 12.43], [-5.21, 5.21, 13.4], [-2.6, 7.81, 13.4], [-3.87, 7.01, 14.36], [-6.55, 3.4, 14.36], [-1.34, 6.01, 15.25], [-3.87, 9.62, 15.25], [-5.21, 7.81, 16.22], [-2.6, 5.21, 16.22], [-3.4, 6.47, 17.19], [-7.01, 3.95, 17.19], [-4.41, 9.16, 18.08], [-0.8, 6.47, 18.08], [-2.6, 7.81, 19.05], [-5.21, 5.21, 19.05], [-6.47, 4.41, 20.02], [-3.95, 6.01, 20.02], [-3.97, 8.62, 20.92], [-1.24, 7.01, 20.92], [-2.6, 5.21, 21.89], [-5.21, 7.81, 21.9], [-6.06, 3.85, 22.84], [-4.36, 6.56, 22.84], [-1.71, 6.52, 23.74], [-3.5, 9.11, 23.74], [-5.21, 5.21, 24.63], [-2.61, 7.81, 24.63], [-3.77, 6.95, 25.62], [-6.66, 3.47, 25.62], [0.88, 4.06, 6.79], [-6.09, 6.37, 6.79], [2.6, 2.6, 7.82], [-0.0, 0.0, 7.77], [3.92, 4.32, 8.67], [-9.14, 6.1, 8.67], [1.26, 3.45, 9.61], [-6.46, 6.97, 9.6], [-7.82, 5.21, 10.54], [0.0, 2.6, 10.55], [-6.01, 9.06, 11.52], [0.8, 1.36, 11.52], [-7.01, 6.55, 12.43], [1.81, 3.87, 12.43], [0.0, 0.0, 13.4], [2.6, 2.6, 13.4], [1.34, 1.81, 14.36], [-6.55, 8.61, 14.36], [-6.55, 6.01, 15.25], [1.34, 4.41, 15.25], [0.0, 2.6, 16.22], [-7.81, 5.21, 16.22], [-8.61, 6.47, 17.19], [3.4, 3.95, 17.19], [0.8, 3.95, 18.08], [-6.01, 6.47, 18.08], [2.6, 2.6, 19.05], [0.0, 0.0, 19.05], [3.95, 4.41, 20.02], [-9.16, 6.01, 20.02], [1.24, 3.41, 20.92], [-6.45, 7.01, 20.92], [-7.81, 5.21, 21.89], [-0.0, 2.6, 21.9], [-6.06, 9.06, 22.84], [0.85, 1.36, 22.84], [-6.92, 6.52, 23.75], [1.71, 3.9, 23.75], [-5.21, 10.42, 24.64], [-7.81, 7.81, 24.64], [1.45, 1.74, 25.63], [-6.66, 8.68, 25.63], [-4.33, 4.06, 6.79], [-0.88, 1.16, 6.79], [-2.61, 2.6, 7.82], [-0.0, 5.21, 7.77], [-1.29, 4.32, 8.67], [1.28, 6.1, 8.67], [-3.95, 3.45, 9.61], [-1.25, 1.76, 9.6], [2.6, 5.21, 10.54], [0.0, 7.81, 10.55], [-0.8, 3.85, 11.52], [0.8, 6.57, 11.52], [-1.81, 1.34, 12.43], [-3.4, 3.87, 12.43], [0.0, 5.21, 13.4], [-2.6, 2.6, 13.4], [1.34, 7.01, 14.36], [-1.34, 3.4, 14.36], [-1.34, 0.8, 15.25], [-3.87, 4.41, 15.25], [-5.21, 2.6, 16.22], [2.6, 5.21, 16.22], [1.81, 6.47, 17.19], [-1.81, 3.95, 17.19], [-4.41, 3.95, 18.08], [-0.8, 1.26, 18.08], [-2.6, 2.6, 19.05], [0.0, 5.21, 19.05], [-1.26, 4.41, 20.02], [1.26, 6.01, 20.02], [-3.97, 3.41, 20.92], [-1.24, 1.8, 20.92], [2.6, 5.21, 21.89], [-0.0, 7.81, 21.9], [-0.85, 3.85, 22.84], [0.85, 6.56, 22.84], [-1.71, 1.31, 23.74], [-3.5, 3.9, 23.74], [-0.0, 5.21, 24.63], [-2.6, 2.6, 24.63], [1.45, 6.95, 25.62], [-1.45, 3.47, 25.62], [2.11, 3.06, 38.89], [1.07, 4.1, 38.89], [2.09, 3.12, 35.34], [0.7, 2.78, 35.34], [2.15, 3.1, 31.98], [1.11, 4.14, 31.98], [2.12, 3.15, 28.58], [0.73, 2.81, 28.59], [1.41, 5.49, 38.89], [0.37, 6.53, 38.89], [1.4, 5.56, 35.34], [0.01, 5.21, 35.34], [1.46, 5.53, 31.98], [0.42, 6.57, 31.98], [1.43, 5.58, 28.59], [0.03, 5.24, 28.58], [0.37, 1.33, 38.89], [-0.67, 2.37, 38.89], [0.36, 1.39, 35.34], [-1.03, 1.04, 35.34], [0.42, 1.36, 31.98], [-0.62, 2.4, 31.98], [0.39, 1.41, 28.59], [-1.01, 1.07, 28.59], [-0.32, 3.76, 38.89], [-1.36, 4.8, 38.89], [-0.34, 3.82, 35.34], [-1.73, 3.47, 35.34], [-0.28, 3.8, 31.98], [-1.31, 4.83, 31.98], [-0.31, 3.84, 28.59], [-1.7, 3.5, 28.6], [-1.02, 6.19, 38.89], [-2.06, 7.23, 38.89], [-1.03, 6.25, 35.34], [-2.42, 5.91, 35.34], [-0.97, 6.23, 31.98], [-2.01, 7.27, 31.98], [-1.01, 6.27, 28.58], [-2.4, 5.93, 28.59], [3.84, 4.8, 38.89], [2.81, 5.84, 38.89], [3.83, 4.86, 35.34], [2.44, 4.52, 35.34], [3.89, 4.84, 31.98], [2.85, 5.87, 31.98], [3.86, 4.89, 28.58], [2.46, 4.54, 28.58], [-2.06, 2.02, 38.89], [-3.1, 3.06, 38.89], [-2.07, 2.08, 35.34], [-3.46, 1.74, 35.34], [-2.01, 2.06, 31.98], [-3.05, 3.1, 31.98], [-2.05, 2.11, 28.59], [-3.44, 1.76, 28.6], [-2.75, 4.45, 38.89], [-3.79, 5.49, 38.89], [-2.77, 4.51, 35.34], [-4.16, 4.17, 35.34], [-2.71, 4.49, 31.98], [-3.74, 5.53, 31.98], [-2.74, 4.54, 28.59], [-4.13, 4.2, 28.58], [-3.45, 6.88, 38.89], [-4.49, 7.92, 38.89], [-3.46, 6.94, 35.34], [-4.85, 6.6, 35.34], [-3.4, 6.92, 31.98], [-4.44, 7.96, 31.98], [-3.43, 6.97, 28.6], [-4.83, 6.63, 28.59], [-4.49, 2.72, 38.89], [-5.53, 3.75, 38.89], [-4.5, 2.78, 35.34], [-0.69, 7.64, 35.34], [-4.44, 2.75, 31.98], [-5.48, 3.79, 31.98], [-4.48, 2.8, 28.59], [-0.66, 7.67, 28.59], [-5.18, 5.15, 38.89], [-6.22, 6.19, 38.89], [-5.2, 5.21, 35.34], [-6.59, 4.86, 35.34], [-5.14, 5.18, 31.98], [-6.17, 6.22, 31.98], [-5.17, 5.23, 28.58], [-6.57, 4.89, 28.59], [-5.88, 7.58, 38.89], [-6.92, 8.62, 38.89], [-5.89, 7.64, 35.34], [-7.28, 7.29, 35.34], [-5.84, 7.62, 31.98], [-6.87, 8.65, 31.98], [-5.86, 7.66, 28.59], [-7.26, 7.32, 28.58], [-6.92, 3.41, 38.89], [-7.96, 4.45, 38.89], [-6.93, 3.47, 35.34], [-3.12, 8.34, 35.34], [-6.87, 3.45, 31.98], [-7.91, 4.49, 31.98], [-6.91, 3.49, 28.6], [-3.09, 8.36, 28.59], [-7.62, 5.84, 38.89], [-8.65, 6.88, 38.89], [-7.63, 5.9, 35.34], [-9.02, 5.56, 35.34], [-7.57, 5.88, 31.98], [-8.61, 6.92, 31.98], [-7.6, 5.93, 28.58], [-9.0, 5.58, 28.58], [-4.14, 9.31, 38.89], [-10.39, 5.14, 38.89], [-4.16, 9.38, 35.34], [-5.55, 9.03, 35.34], [-4.1, 9.35, 31.98], [-10.35, 5.18, 31.98], [-4.13, 9.4, 28.58], [-5.52, 9.06, 28.58]], "largest_force_eV_per_A": 0.131}, "notes_on_the_results": {"warnings": ["C has few states at its Fermi level, which its faces, strain or doping can therefore move, and it's calculated without spin–orbit coupling. On this k-mesh its slab shows a gap of 0.31 eV, within which that level is unsure, and the standard errors allow half of it."]}, "run_times": ["structure search with the learned potential PET-MAD and D3 (246 atoms): 844 s on 16 vCPUs (AMD EPYC).", "r²SCAN+rVV10 potentials and edges of a bulk crystal in our DFT code (12 atoms): 6 s on 16 vCPUs (AMD EPYC).", "HSE06 band edges of a bulk crystal in our DFT code (12 atoms): 10 s on 16 vCPUs (AMD EPYC).", "r²SCAN+rVV10 relaxation of a slab in our DFT code, 3 runs (120 to 246 atoms): 174 to 1,287 s each on 16 vCPUs (Intel Xeon).", "r²SCAN+rVV10 single point of a slab in our DFT code (246 atoms): 460 s on 60 vCPUs (Intel Xeon).", "r²SCAN+rVV10 single point of a slab in our DFT code, 2 runs (120 to 126 atoms): 163 to 727 s each on 16 vCPUs (Intel Xeon)."]}